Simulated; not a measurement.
{"formula": "Ac(OH)2I", "space_group": "P2_1/m", "property": "effective masses", "method": {"name": "r²SCAN+rVV10 without spin–orbit coupling or phonons, as the bare bands' conductivity masses, averaged over each edge's carriers at 300 K", "program": "The DFT code and BoltzTraP2 26.3.1", "known_error": "In our tests against HSE06 with spin–orbit coupling, r²SCAN's mean masses were 8% off for the electrons of 12 semiconductors and 13% off for the holes of nine, which were mostly too light."}, "notes": ["A carrier's mass is the harmonic mean over directions.", "The distance to the next band is the least at one k-point, among the states within 0.1 eV of the edge.", "Spin–orbit coupling on its heavy atoms can change the masses markedly.", "The remaining notes are on the crystal's structure and ground state.", "The gap in r²SCAN+rVV10 is typically 20 to 30% too narrow, by our tests.", "With spin–orbit coupling a gap in r²SCAN+rVV10 is usually too narrow, so it needn't be nearer the real one than the gap without."], "caution": "The crystal's structure or ground state is in some doubt; see the notes after the results.", "structure": {"cell": {"a": 6.69, "b": 4.247, "c": 7.745, "beta": 114.56}, "sites": [["Ac", "2e", 0.1906, 0.25, 0.3848], ["O", "2e", 0.0687, 0.25, 0.6536], ["O", "2e", 0.604, 0.25, 0.4329], ["H", "2e", 0.1865, 0.25, 0.7801], ["H", "2e", 0.5957, 0.25, 0.305], ["I", "2e", 0.7189, 0.25, 0.9383]], "relaxed_in": "r²SCAN+rVV10", "starting_structure": "a guess, made by putting other elements into a structure that a learned potential had relaxed, and scaling its cell"}, "values": {"electron_mass_mₑ": 0.57, "electron_masses_by_direction_mₑ": {"along [101]": 0.44, "along b": 0.45, "at 10° from [10−1]": 1.4}, "electron_density_of_states_mass_mₑ": 0.62, "effective_density_of_conduction_states_at_300_K_per_cm3": 1.2e+19, "conduction_bottom_at": "Γ", "distance_to_the_next_conduction_band_eV": 0.17, "hole_mass_mₑ": 1.4, "hole_masses_by_direction_mₑ": {"along a": 0.81, "along b": 1.2, "normal to the ab plane": 12}, "hole_density_of_states_mass_mₑ": 2.4, "effective_density_of_valence_states_at_300_K_per_cm3": 9.2e+19, "valence_top_at": "Γ", "distance_to_the_next_valence_band_eV": 0.0}, "ground_state": {"method": "r²SCAN+rVV10", "program": "dft", "energy_above_hull_meV_per_atom": 0, "magnetic_order": "none"}, "notes_on_the_results": {"notes": ["The remaining notes are on the crystal's structure and ground state.", "The crystal's strongest bonds, judged by their lengths, formed layers before its relaxation, and now form a three-dimensional network."]}, "run_times": {"this_property": ["r²SCAN+rVV10 single point with band energies, 5 runs (12 atoms, 48 k-points): from 12 s (bands at 78 k-points) to 24 s (bands at 320 k-points) on 16 vCPUs (Intel Xeon), summing to 1.7 min.", "r²SCAN+rVV10 single point with band energies (12 atoms, 48 k-points, bands at 10 k-points): 31 s on 4 vCPUs (Intel Xeon).", "BoltzTraP2, band interpolation and Boltzmann transport (12 atoms, 4 bands, 602 irreducible k-points): 43 s on 4 vCPUs (AMD EPYC).", "Together these used 32 vCPU-minutes."]}}